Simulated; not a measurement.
{"series": "The wires of TiSi2 (C54) along [001]", "what_changes": "the diameter, and with it the cross-section's shape and any surplus element", "about": "These values are gathered from the members' own records, and the series may have further members that aren't given here. A pair of members is compared in the methods that have both. The methods disagree on it if two put it in opposite orders, each by more than any stated margin, and it's otherwise too close to tell if one is within that margin. Signs are counted likewise. A percentage is null where the mean size is within the margin. Agreement between methods doesn't show that they're right.", "quantities": [{"quantity": "the ballistic conductance per area along [001], in 1/(fΩ m²)", "methods_and_checks": ["Plane-wave DFT in VASP, for perfect, free-standing cuts through the crystal, relaxed in r²SCAN in their shortest repeat, and scaled to each other method's lattice. Sizes are nominal. The ballistic conductance counts the open channels at 300 K, and isn't a resistivity. It hasn't been checked against measurements."], "members": [{"member": "0.43 nm, of Ti3Si6", "note": "An atom moved by 2.0 Å from the ideal cut, so this has partly rebuilt itself, and may no longer have the named faces or the crystal's packing. It has moments in r²SCAN, unlike the bulk in these runs. r²SCAN tends to overestimate a metal's moments, so they may be too large or spurious. In r²SCAN two starts ended in different states of the spins, and this is the lowest that we found. In r²SCAN and RPBE it has a gap, so only thermal carriers conduct, and their number is very unsure, as these functionals usually underestimate gaps. The work function is then counted from within that gap.", "r²SCAN": 0.004, "PBEsol": 0.441, "RPBE": 0.165}, {"member": "0.56 nm, of Ti5Si10", "note": "An atom moved by 1.6 Å from the ideal cut, so this has partly rebuilt itself, and may no longer have the named faces or the crystal's packing. It has moments in r²SCAN, unlike the bulk in these runs. r²SCAN tends to overestimate a metal's moments, so they may be too large or spurious. In r²SCAN and RPBE it has a gap, so only thermal carriers conduct, and their number is very unsure, as these functionals usually underestimate gaps. The work function is then counted from within that gap.", "r²SCAN": 0.0081, "PBEsol": 0.273, "RPBE": 0.104}, {"member": "0.79 nm, of Ti10Si20", "note": "An atom moved by 0.9 Å from the ideal cut, so this has partly rebuilt itself, and may no longer have the named faces or the crystal's packing. In r²SCAN, PBEsol and RPBE it has a gap, so only thermal carriers conduct, and their number is very unsure, as these functionals usually underestimate gaps. The work function is then counted from within that gap.", "r²SCAN": 0.0232, "PBEsol": 0.0417, "RPBE": 0.0399}, {"member": "1.00 nm, of Ti16Si32", "note": "An atom moved by 1.8 Å from the ideal cut, so this has partly rebuilt itself, and may no longer have the named faces or the crystal's packing. It has moments in r²SCAN, unlike the bulk in these runs. r²SCAN tends to overestimate a metal's moments, so they may be too large or spurious. The methods differ by over half on the largest moment, which is part of their spread.", "r²SCAN": 0.216, "PBEsol": 0.157, "RPBE": 0.167}, {"member": "1.28 nm, of Ti26Si52", "note": "An atom moved by 1.6 Å from the ideal cut, so this has partly rebuilt itself, and may no longer have the named faces or the crystal's packing. It has moments in r²SCAN, unlike the bulk in these runs. r²SCAN tends to overestimate a metal's moments, so they may be too large or spurious. The methods differ by over half on the largest moment, which is part of their spread. In PBEsol the conductance changes by over half within 0.1 eV of the chemical potential, so a small error in the levels would move it much.", "r²SCAN": 0.0733, "PBEsol": 0.0745, "RPBE": 0.0869}, {"member": "1.63 nm, of Ti42Si85", "note": "An atom moved by 1.1 Å from the ideal cut, so this has partly rebuilt itself, and may no longer have the named faces or the crystal's packing. It has moments in r²SCAN, unlike the bulk in these runs. r²SCAN tends to overestimate a metal's moments, so they may be too large or spurious. The methods differ by over half on the largest moment, which is part of their spread. Its moments gain only 12 meV, on few k-points, and weren't checked on denser ones, which removed some such gains in other wires. ", "r²SCAN": 0.142, "PBEsol": 0.179, "RPBE": 0.18}], "agreement": {"margin": 0.02, "all methods": {"on_each_member's_sign": {"agree": 4, "disagree": 0, "too_close_to_tell": 2}, "on_each_pair's_order": {"agree": 5, "disagree": 7, "too_close_to_tell": 3}}, "PBEsol against r²SCAN": {"on_each_member's_sign": {"agree": 4, "disagree": 0, "too_close_to_tell": 2}, "on_each_pair's_order": {"agree": 5, "disagree": 7, "too_close_to_tell": 3}, "mean_difference": 0.117, "mean_absolute_difference_as_percent_of_the_mean_size": 175.2, "mean_absolute_difference_in_changes_between_members_as_percent_of_their_mean_size": 217.6}, "RPBE against r²SCAN": {"on_each_member's_sign": {"agree": 4, "disagree": 0, "too_close_to_tell": 2}, "on_each_pair's_order": {"agree": 7, "disagree": 1, "too_close_to_tell": 7}, "mean_difference": 0.046, "mean_absolute_difference_as_percent_of_the_mean_size": 80.2, "mean_absolute_difference_in_changes_between_members_as_percent_of_their_mean_size": 87.2}}}, {"quantity": "the excess energy over the bulk and any surplus element, for the nominal surface, in J/m²", "methods_and_checks": ["Plane-wave DFT in VASP, for perfect, free-standing cuts through the crystal, relaxed in r²SCAN in their shortest repeat, and scaled to each other method's lattice. Sizes are nominal. The ballistic conductance counts the open channels at 300 K, and isn't a resistivity. It hasn't been checked against measurements."], "members": [{"member": "0.43 nm, of Ti3Si6", "note": "An atom moved by 2.0 Å from the ideal cut, so this has partly rebuilt itself, and may no longer have the named faces or the crystal's packing. It has moments in r²SCAN, unlike the bulk in these runs. r²SCAN tends to overestimate a metal's moments, so they may be too large or spurious. In r²SCAN two starts ended in different states of the spins, and this is the lowest that we found. In r²SCAN and RPBE it has a gap, so only thermal carriers conduct, and their number is very unsure, as these functionals usually underestimate gaps. The work function is then counted from within that gap.", "r²SCAN": 1.85, "PBEsol": 2.11, "RPBE": 1.6}, {"member": "0.56 nm, of Ti5Si10", "note": "An atom moved by 1.6 Å from the ideal cut, so this has partly rebuilt itself, and may no longer have the named faces or the crystal's packing. It has moments in r²SCAN, unlike the bulk in these runs. r²SCAN tends to overestimate a metal's moments, so they may be too large or spurious. In r²SCAN and RPBE it has a gap, so only thermal carriers conduct, and their number is very unsure, as these functionals usually underestimate gaps. The work function is then counted from within that gap.", "r²SCAN": 1.7, "PBEsol": 1.95, "RPBE": 1.47}, {"member": "0.79 nm, of Ti10Si20", "note": "An atom moved by 0.9 Å from the ideal cut, so this has partly rebuilt itself, and may no longer have the named faces or the crystal's packing. In r²SCAN, PBEsol and RPBE it has a gap, so only thermal carriers conduct, and their number is very unsure, as these functionals usually underestimate gaps. The work function is then counted from within that gap.", "r²SCAN": 1.95, "PBEsol": 2.17, "RPBE": 1.68}, {"member": "1.00 nm, of Ti16Si32", "note": "An atom moved by 1.8 Å from the ideal cut, so this has partly rebuilt itself, and may no longer have the named faces or the crystal's packing. It has moments in r²SCAN, unlike the bulk in these runs. r²SCAN tends to overestimate a metal's moments, so they may be too large or spurious. The methods differ by over half on the largest moment, which is part of their spread.", "r²SCAN": 1.91, "PBEsol": 2.17, "RPBE": 1.66}, {"member": "1.28 nm, of Ti26Si52", "note": "An atom moved by 1.6 Å from the ideal cut, so this has partly rebuilt itself, and may no longer have the named faces or the crystal's packing. It has moments in r²SCAN, unlike the bulk in these runs. r²SCAN tends to overestimate a metal's moments, so they may be too large or spurious. The methods differ by over half on the largest moment, which is part of their spread. In PBEsol the conductance changes by over half within 0.1 eV of the chemical potential, so a small error in the levels would move it much.", "r²SCAN": 1.98, "PBEsol": 2.22, "RPBE": 1.73}, {"member": "1.63 nm, of Ti42Si85", "note": "An atom moved by 1.1 Å from the ideal cut, so this has partly rebuilt itself, and may no longer have the named faces or the crystal's packing. It has moments in r²SCAN, unlike the bulk in these runs. r²SCAN tends to overestimate a metal's moments, so they may be too large or spurious. The methods differ by over half on the largest moment, which is part of their spread. Its moments gain only 12 meV, on few k-points, and weren't checked on denser ones, which removed some such gains in other wires. ", "r²SCAN": 1.97, "PBEsol": 2.18, "RPBE": 1.71}], "agreement": {"margin": 0.03, "all methods": {"on_each_member's_sign": {"agree": 6, "disagree": 0}, "on_each_pair's_order": {"agree": 10, "disagree": 0, "too_close_to_tell": 5}}, "PBEsol against r²SCAN": {"on_each_member's_sign": {"agree": 6, "disagree": 0}, "on_each_pair's_order": {"agree": 10, "disagree": 0, "too_close_to_tell": 5}, "mean_difference": 0.24, "mean_absolute_difference_as_percent_of_the_mean_size": 12.7, "mean_absolute_difference_in_changes_between_members_as_percent_of_their_mean_size": 21.1}, "RPBE against r²SCAN": {"on_each_member's_sign": {"agree": 6, "disagree": 0}, "on_each_pair's_order": {"agree": 11, "disagree": 0, "too_close_to_tell": 4}, "mean_difference": -0.252, "mean_absolute_difference_as_percent_of_the_mean_size": 13.3, "mean_absolute_difference_in_changes_between_members_as_percent_of_their_mean_size": 12.8}}}]}